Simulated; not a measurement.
{"material": "F-43m CdTe(110) on I-42d CuAlS₂(110)", "family": "junctions of semiconductors and insulators", "design": {"substrate": "CuAlS2", "film": "CdTe", "fit": 1}, "method": "One abrupt interface between two stoichiometric slabs in vacuum, at 0 K, with the film strained to the substrate. Indices are on the axes of each space group's standard setting. Each crystal was relaxed beforehand in r²SCAN+rVV10 in VASP. The learned potential PET-MAD ranked its faces and endings, and with D3 chose the arrangement, and but for magnetic metals and some other magnets set the film's thinning and inner displacements and each slab's far face, which DFT holds as they are. r²SCAN+rVV10 in our DFT code (PAW, 480 eV, dipole correction) relaxed up to 6 Å on each side of the interface, and the same atoms of each slab alone, for up to three pairs of endings. The values are those of the pair with the highest work of separation less the cost of its two cuts, which is the potential's less what the bare slabs gain in DFT. Band edges are those of the unstrained bulk crystals in HSE06, plus any spin–orbit shift from r²SCAN in VASP, lined up by the atoms' potentials in each slab's middle, and followed to the interface along any field there.", "check_against_measurements": {"summary": "The valence offsets were compared with published measurements on 103 pairs, whatever face was measured, and the conduction offsets on 40, many of them derived from measured gaps. They were 0.91 and 0.93 eV off (root mean square). Half of the valence offsets were within 0.38 eV, but 19 missed by over 1 eV, and the worst by 3.9 eV. Sorted afterwards, those with a face that is said to be made neutral by a partly filled plane, or with a warning of a field, did no better than predicting no change, and those with a gap of over 6 eV were about 1.2 eV off. The work and the dipole are unchecked. About a fifth of the library was added after this comparison: most of its magnets, ordered alloys and semimetals, every crystal of over 24 atoms, and those with Pr, Nd or a noble gas.", "properties": {"valence offset": {"bar": "missed, with a mean error in a change of 0.92 eV, against a bar of 0.35 and 1.76 for predicting no change", "least_change_taken_as_resolved": "0.95 eV"}, "conduction offset": {"bar": "missed, with a mean error in a change of 0.70 eV, against a bar of 0.35 and 1.42 for predicting no change", "least_change_taken_as_resolved": "0.95 eV"}}}, "known_limit": "Our DFT code often warns that a k-mesh, which is shifted off Γ, lacks the crystal's symmetry. For 107 bulk crystals with that warning, the HSE06 gaps were within 0.1 eV of VASP's. Its effect on the slabs is untested.", "warnings": ["Nothing tests how far the two crystals would react in time, or whether this interface could be grown. Other faces, endings or oxygen contents can give very different values."], "substrate": {"formula": "CuAlS2", "space_group": "I-42d", "lattice_lengths_A": [5.277, 5.277, 10.446], "face": "(110)", "cells_in_the_ending": 1, "outer_planes_before_relaxing": "CuAlS₂, CuAlS₂ at 1.9 Å", "on_the_relaxed_bare_face": "each element's outermost atom lies at a depth of 0.0 Å for S, 0.9 Å for Cu and 0.9 Å for Al", "hse06_gap_eV": 3.14, "r2scan_rvv10_gap_without_spin_orbit_coupling_eV": 2.24, "spin_orbit_coupling_included": true, "bare_ionisation_energy_eV": 6.41, "bare_electron_affinity_eV": 3.28}, "film": {"formula": "CdTe", "space_group": "F-43m", "lattice_lengths_A": [6.527, 6.527, 6.527], "face": "(110)", "cells_in_the_ending": 1, "outer_planes_before_relaxing": "CdTe, CdTe at 2.3 Å", "on_the_relaxed_bare_face": "each element's outermost atom lies at a depth of 0.0 Å for Te and 0.8 Å for Cd", "note": "The lattice lengths are the unstrained crystal's, and the bare levels the strained film's.", "hse06_gap_eV": 1.29, "r2scan_rvv10_gap_without_spin_orbit_coupling_eV": 1.17, "spin_orbit_coupling_included": true, "bare_ionisation_energy_eV": 5.41, "bare_electron_affinity_eV": 4.12}, "fit": "4 cells of CdTe(110) on 3 of CuAlS₂(110), with [001] along [1-11], in 116.9 Å² and 200 atoms; the film is strained by −1.0% and −2.0% in the plane and +1.7% along its normal", "values": {"valence_offset_eV": 0.58, "conduction_offset_eV": -1.26, "work_of_separation_J_per_m2": 0.29, "shortest_distance_across_A": 2.6, "interface_dipole_eV": -0.42, "alignment": "straddling (type I), with the lower conduction edge in CdTe and the higher valence edge in CdTe"}, "standard_errors": {}, "definitions": {"valence_offset_eV": "The film's valence edge less the substrate's.", "conduction_offset_eV": "The film's conduction edge less the substrate's.", "work_of_separation_J_per_m2": "The energy to part the interface into two relaxed slabs, with the film still strained.", "shortest_distance_across_A": "The shortest distance between an atom of the substrate and one of the film.", "interface_dipole_eV": "How far joining raises the film's levels against the substrate's, from where a common vacuum level puts them."}, "search": ["the learned potential PET-MAD, with D3's dispersion, relaxed 32 placings, and has a work of separation of 0.30 J/m² for this one", "CuAlS₂ ends, before relaxing and in one cell of its face, in CuAlS₂, CuAlS₂ at 1.9 Å", "CdTe ends, before relaxing and in one cell of its face, in CdTe, CdTe at 2.3 Å"], "other_endings": [], "bonding": "shortest distance across 2.60 Å (Te–Cu, the film's atom first); contacts within 1.17 times their covalent radii and 0.7 Å of both atoms' shortest: Te–Cu 1.7 per nm² at 2.60–2.70 Å, Te–Al 1.7 per nm² at 2.63–2.70 Å, Cd–S 3.4 per nm² at 2.66–2.84 Å, Cd–Cu 0.9 per nm² at 2.93 Å", "structure": {"cell_A": [[6.419, 0.0, 0.0], [0.177, 18.218, 0.0], [0.0, 0.0, 53.76]], "symbols": "S Cu Al S S Cu Al S S Cu Al S S Cu Al S S Cu Al S S Cu Al S S Cu Al S S Cu Al S S Cu Al S S Cu Al S S Cu Al S S Cu Al S S Cu Al S S Cu Al S S Cu Al S S Cu Al S S Cu Al S S Cu Al S S Cu Al S S Cu Al S S Cu Al S S Cu Al S S Cu Al S S Cu Al S S Cu Al S S Cu Al S S Cu Al S S Cu Al S S Cu Al S S Cu Al S Cd Te Cd Te Cd Te Cd Te Cd Te Cd Te Cd Te Cd Te Cd Te Cd Te Cd Te Cd Te Cd Te Cd Te Cd Te Cd Te Cd Te Cd Te Cd Te Cd Te Cd Te Cd Te Cd Te Cd Te Cd Te Cd Te Cd Te Cd Te Cd Te Cd Te Cd Te Cd Te Cd Te Cd Te Cd Te Cd Te Cd Te Cd Te Cd Te Cd Te", "substrate_atoms": 120, "positions_from_the_learned_potential_A": [[5.42, 5.33, 6.55], [2.86, 0.17, 7.46], [5.09, 3.42, 7.47], [3.22, 2.35, 6.93], [0.04, 2.18, 8.73], [0.37, 17.98, 8.57], [2.13, 3.02, 8.76], [2.25, 5.28, 8.83], [3.21, 2.27, 10.62], [5.38, 3.02, 10.58], [3.23, 0.01, 10.62], [5.44, 5.32, 10.65], [2.21, 5.33, 12.47], [2.17, 3.04, 12.49], [6.42, 0.0, 12.49], [6.43, 2.26, 12.52], [5.39, 5.29, 14.33], [3.21, 0.0, 14.36], [5.38, 3.04, 14.36], [3.25, 2.3, 14.38], [0.04, 2.3, 16.2], [6.42, 0.0, 16.22], [2.17, 3.04, 16.22], [2.18, 5.29, 16.25], [3.22, 2.26, 18.07], [5.38, 3.04, 18.09], [3.21, 0.0, 18.09], [5.42, 5.33, 18.12], [2.24, 5.36, 19.95], [2.19, 3.07, 20.04], [6.59, 18.19, 19.98], [0.05, 2.24, 19.89], [5.48, 5.31, 21.73], [3.36, 18.0, 21.9], [5.38, 3.06, 21.68], [3.33, 2.15, 21.81], [0.11, 2.34, 23.42], [6.06, 0.02, 23.67], [1.91, 3.48, 22.86], [2.42, 5.32, 23.9], [3.34, 11.4, 6.55], [0.78, 6.25, 7.46], [3.01, 9.49, 7.47], [1.14, 8.42, 6.93], [4.37, 8.26, 8.73], [4.53, 5.83, 8.57], [6.47, 9.09, 8.76], [0.17, 11.36, 8.83], [1.13, 8.34, 10.62], [3.3, 9.09, 10.58], [1.15, 6.08, 10.62], [3.36, 11.4, 10.65], [0.12, 11.41, 12.47], [6.51, 9.11, 12.49], [4.34, 6.07, 12.49], [4.35, 8.33, 12.52], [3.31, 11.37, 14.33], [1.13, 6.07, 14.36], [3.3, 9.11, 14.36], [1.17, 8.37, 14.38], [4.37, 8.37, 16.2], [4.34, 6.07, 16.22], [6.51, 9.11, 16.22], [6.52, 11.37, 16.25], [1.14, 8.33, 18.07], [3.3, 9.11, 18.09], [1.13, 6.07, 18.09], [3.33, 11.41, 18.12], [0.15, 11.34, 19.88], [0.11, 9.02, 20.04], [4.37, 6.13, 19.94], [4.32, 8.37, 20.0], [3.36, 11.33, 21.73], [1.28, 5.92, 22.02], [3.22, 9.05, 21.88], [1.08, 8.31, 22.0], [4.23, 8.39, 23.75], [4.49, 6.13, 23.6], [6.28, 9.29, 23.73], [6.35, 11.49, 23.6], [1.26, 17.47, 6.55], [5.12, 12.32, 7.46], [0.93, 15.57, 7.47], [5.48, 14.5, 6.93], [2.29, 14.33, 8.73], [2.45, 11.91, 8.57], [4.39, 15.16, 8.76], [4.51, 17.43, 8.83], [5.47, 14.41, 10.62], [1.22, 15.17, 10.58], [5.49, 12.16, 10.62], [1.27, 17.47, 10.65], [4.46, 17.48, 12.47], [4.43, 15.18, 12.49], [2.26, 12.15, 12.49], [2.27, 14.4, 12.52], [1.22, 17.44, 14.33], [5.47, 12.15, 14.36], [1.22, 15.18, 14.36], [5.5, 14.44, 14.38], [2.29, 14.44, 16.2], [2.26, 12.15, 16.22], [4.43, 15.18, 16.22], [4.43, 17.44, 16.25], [5.47, 14.4, 18.07], [1.22, 15.18, 18.09], [5.47, 12.15, 18.09], [1.25, 17.48, 18.12], [4.44, 17.48, 19.95], [4.47, 15.19, 19.97], [2.26, 12.15, 19.94], [2.31, 14.42, 19.97], [1.12, 17.45, 21.91], [5.48, 12.22, 21.65], [1.33, 15.18, 21.85], [5.61, 14.48, 21.81], [2.48, 14.37, 23.67], [1.94, 12.25, 23.16], [4.63, 15.16, 23.72], [4.13, 17.32, 23.9], [4.2, 4.92, 46.38], [2.9, 7.21, 47.21], [1.57, 7.2, 44.74], [6.31, 4.94, 44.59], [4.67, 4.94, 42.3], [3.05, 7.23, 42.3], [1.49, 7.22, 39.96], [6.24, 4.95, 39.95], [4.67, 4.94, 37.61], [3.05, 7.23, 37.61], [1.49, 7.22, 35.26], [6.24, 4.95, 35.26], [4.67, 4.94, 32.92], [3.05, 7.23, 32.92], [1.49, 7.22, 30.57], [6.24, 4.95, 30.57], [4.6, 4.86, 28.37], [3.16, 7.22, 28.35], [1.56, 6.55, 26.2], [5.69, 5.11, 25.83], [4.16, 0.36, 46.38], [2.85, 2.65, 47.21], [1.53, 2.65, 44.74], [6.26, 0.38, 44.59], [4.63, 0.39, 42.3], [3.01, 2.68, 42.3], [1.44, 2.66, 39.96], [6.19, 0.4, 39.95], [4.63, 0.39, 37.61], [3.01, 2.68, 37.61], [1.44, 2.66, 35.26], [6.19, 0.4, 35.26], [4.63, 0.39, 32.92], [3.01, 2.68, 32.92], [1.44, 2.66, 30.57], [6.19, 0.4, 30.57], [4.59, 0.26, 28.25], [2.98, 2.63, 28.2], [0.84, 2.92, 26.35], [0.09, 0.28, 26.21], [4.29, 14.02, 46.38], [2.99, 16.32, 47.21], [1.66, 16.31, 44.74], [6.39, 14.05, 44.59], [4.76, 14.05, 42.3], [3.14, 16.34, 42.3], [1.58, 16.33, 39.96], [6.33, 14.06, 39.95], [4.76, 14.05, 37.61], [3.14, 16.34, 37.61], [1.58, 16.33, 35.26], [6.33, 14.06, 35.26], [4.76, 14.05, 32.92], [3.14, 16.34, 32.92], [1.58, 16.33, 30.57], [6.33, 14.06, 30.57], [4.68, 14.05, 28.32], [3.07, 16.28, 28.21], [2.09, 16.46, 25.57], [6.08, 14.53, 25.9], [4.25, 9.47, 46.38], [2.94, 11.76, 47.21], [1.62, 11.76, 44.74], [6.35, 9.49, 44.59], [4.72, 9.49, 42.3], [3.1, 11.79, 42.3], [1.53, 11.77, 39.96], [6.28, 9.51, 39.95], [4.72, 9.49, 37.61], [3.1, 11.79, 37.61], [1.53, 11.77, 35.26], [6.28, 9.51, 35.26], [4.72, 9.49, 32.92], [3.1, 11.79, 32.92], [1.53, 11.77, 30.57], [6.28, 9.51, 30.57], [4.75, 9.54, 28.11], [3.03, 11.81, 28.07], [1.04, 12.05, 25.97], [0.48, 9.22, 26.26]], "relaxed_positions_A": [[5.42, 5.33, 6.55], [2.86, 0.17, 7.46], [5.09, 3.42, 7.47], [3.22, 2.35, 6.93], [0.04, 2.18, 8.73], [0.37, 17.98, 8.57], [2.13, 3.02, 8.76], [2.25, 5.28, 8.83], [3.21, 2.27, 10.62], [5.38, 3.02, 10.58], [3.23, 0.01, 10.62], [5.44, 5.32, 10.65], [2.21, 5.33, 12.47], [2.17, 3.04, 12.49], [6.42, 0.0, 12.49], [6.43, 2.26, 12.52], [5.39, 5.29, 14.33], [3.21, 0.0, 14.36], [5.38, 3.04, 14.36], [3.25, 2.3, 14.38], [0.04, 2.3, 16.2], [6.42, 0.0, 16.22], [2.17, 3.04, 16.22], [2.18, 5.29, 16.25], [3.22, 2.26, 18.07], [5.38, 3.04, 18.09], [3.21, 0.0, 18.09], [5.42, 5.33, 18.12], [2.24, 5.35, 19.95], [2.2, 3.05, 20.01], [6.59, 18.19, 19.98], [0.05, 2.24, 19.9], [5.48, 5.31, 21.74], [3.36, 18.03, 21.89], [5.39, 3.06, 21.71], [3.33, 2.17, 21.81], [0.13, 2.34, 23.44], [6.09, -0.01, 23.71], [1.9, 3.5, 22.86], [2.41, 5.34, 23.91], [3.34, 11.4, 6.55], [0.78, 6.25, 7.46], [3.01, 9.49, 7.47], [1.14, 8.42, 6.93], [4.37, 8.26, 8.73], [4.53, 5.83, 8.57], [6.47, 9.09, 8.76], [0.17, 11.36, 8.83], [1.13, 8.34, 10.62], [3.3, 9.09, 10.58], [1.15, 6.08, 10.62], [3.36, 11.4, 10.65], [0.12, 11.41, 12.47], [6.51, 9.11, 12.49], [4.34, 6.07, 12.49], [4.35, 8.33, 12.52], [3.31, 11.37, 14.33], [1.13, 6.07, 14.36], [3.3, 9.11, 14.36], [1.17, 8.37, 14.38], [4.37, 8.37, 16.2], [4.34, 6.07, 16.22], [6.51, 9.11, 16.22], [6.52, 11.37, 16.25], [1.14, 8.33, 18.07], [3.3, 9.11, 18.09], [1.13, 6.07, 18.09], [3.33, 11.41, 18.12], [0.15, 11.35, 19.88], [0.11, 9.04, 20.04], [4.37, 6.12, 19.95], [4.31, 8.36, 20.01], [3.35, 11.34, 21.74], [1.28, 5.96, 22.03], [3.22, 9.06, 21.89], [1.08, 8.31, 22.0], [4.22, 8.39, 23.76], [4.51, 6.13, 23.61], [6.28, 9.27, 23.73], [6.33, 11.48, 23.63], [1.26, 17.47, 6.55], [5.12, 12.32, 7.46], [0.93, 15.57, 7.47], [5.48, 14.5, 6.93], [2.29, 14.33, 8.73], [2.45, 11.91, 8.57], [4.39, 15.16, 8.76], [4.51, 17.43, 8.83], [5.47, 14.41, 10.62], [1.22, 15.17, 10.58], [5.49, 12.16, 10.62], [1.27, 17.47, 10.65], [4.46, 17.48, 12.47], [4.43, 15.18, 12.49], [2.26, 12.15, 12.49], [2.27, 14.4, 12.52], [1.22, 17.44, 14.33], [5.47, 12.15, 14.36], [1.22, 15.18, 14.36], [5.5, 14.44, 14.38], [2.29, 14.44, 16.2], [2.26, 12.15, 16.22], [4.43, 15.18, 16.22], [4.43, 17.44, 16.25], [5.47, 14.4, 18.07], [1.22, 15.18, 18.09], [5.47, 12.15, 18.09], [1.25, 17.48, 18.12], [4.44, 17.49, 19.95], [4.46, 15.2, 19.96], [2.26, 12.15, 19.94], [2.3, 14.41, 19.97], [1.13, 17.44, 21.91], [5.49, 12.21, 21.68], [1.33, 15.18, 21.86], [5.6, 14.48, 21.81], [2.47, 14.36, 23.67], [1.91, 12.24, 23.19], [4.62, 15.17, 23.72], [4.13, 17.33, 23.9], [4.2, 4.91, 46.38], [2.89, 7.2, 47.21], [1.56, 7.2, 44.75], [6.3, 4.93, 44.59], [4.67, 4.94, 42.31], [3.04, 7.23, 42.31], [1.48, 7.21, 39.96], [6.23, 4.95, 39.96], [4.67, 4.94, 37.62], [3.04, 7.23, 37.62], [1.48, 7.21, 35.27], [6.23, 4.95, 35.27], [4.67, 4.94, 32.93], [3.04, 7.23, 32.92], [1.48, 7.21, 30.58], [6.23, 4.95, 30.58], [4.6, 4.86, 28.38], [3.15, 7.21, 28.36], [1.55, 6.54, 26.21], [5.66, 5.11, 25.83], [4.15, 0.36, 46.38], [2.85, 2.65, 47.21], [1.52, 2.64, 44.75], [6.25, 0.38, 44.59], [4.62, 0.38, 42.31], [3.0, 2.67, 42.31], [1.43, 2.66, 39.96], [6.19, 0.4, 39.96], [4.62, 0.38, 37.62], [3.0, 2.67, 37.62], [1.43, 2.66, 35.27], [6.19, 0.4, 35.27], [4.62, 0.38, 32.93], [3.0, 2.67, 32.92], [1.43, 2.66, 30.58], [6.19, 0.4, 30.58], [4.57, 0.24, 28.26], [2.98, 2.62, 28.21], [0.82, 2.92, 26.38], [0.1, 0.29, 26.25], [4.28, 14.02, 46.38], [2.98, 16.31, 47.21], [1.65, 16.31, 44.75], [6.39, 14.04, 44.59], [4.75, 14.04, 42.31], [3.13, 16.34, 42.31], [1.57, 16.32, 39.96], [6.32, 14.06, 39.96], [4.75, 14.04, 37.62], [3.13, 16.34, 37.62], [1.57, 16.32, 35.27], [6.32, 14.06, 35.27], [4.75, 14.04, 32.93], [3.13, 16.34, 32.92], [1.57, 16.32, 30.58], [6.32, 14.06, 30.58], [4.68, 14.05, 28.32], [3.05, 16.27, 28.21], [2.09, 16.49, 25.52], [6.08, 14.55, 25.9], [4.24, 9.47, 46.38], [2.93, 11.76, 47.21], [1.61, 11.75, 44.75], [6.34, 9.49, 44.59], [4.71, 9.49, 42.31], [3.09, 11.78, 42.31], [1.52, 11.77, 39.96], [6.27, 9.5, 39.96], [4.71, 9.49, 37.62], [3.09, 11.78, 37.62], [1.52, 11.77, 35.27], [6.27, 9.5, 35.27], [4.71, 9.49, 32.93], [3.09, 11.78, 32.92], [1.52, 11.77, 30.58], [6.27, 9.5, 30.58], [4.75, 9.53, 28.1], [3.03, 11.8, 28.08], [1.03, 12.06, 25.97], [0.5, 9.21, 26.28]], "largest_force_eV_per_A": 0.027}, "run_times": ["structure search with the learned potential PET-MAD and D3 (200 atoms): 299 s on 16 vCPUs (Intel Xeon).", "r²SCAN+rVV10 potentials and edges of a bulk crystal in our DFT code, 2 runs (2 to 8 atoms): 4 to 6 s each on 16 vCPUs (AMD EPYC).", "HSE06 band edges of a bulk crystal in our DFT code, 2 runs (2 to 8 atoms): 9 to 15 s each on 16 vCPUs (AMD EPYC).", "r²SCAN+rVV10 relaxation of a slab in our DFT code, 3 runs (80 to 200 atoms): 127 to 980 s each on 16 vCPUs (AMD EPYC).", "r²SCAN+rVV10 single point of a slab in our DFT code, 3 runs (80 to 200 atoms): 85 to 390 s each on 16 vCPUs (AMD EPYC, Intel Xeon)."]}